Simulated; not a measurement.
{"formula": "FrRb2At3", "space_group": "P-3m1", "property": "Bader charges", "method": {"name": "r²SCAN+rVV10, with Bader's analysis of the density", "program": "our DFT code", "known_error": "In our tests on over 100 crystals, our DFT code's and VASP's mean charges of an element differed by 0.01 e in the median, and by about 0.3 e at most, in perchlorates, where our DFT code's match a calculation with all the electrons."}, "notes": ["A Bader charge is not an oxidation state: in a salt it's usually smaller, and in an alloy it also counts how the atoms share the space.", "Our own script averages the atoms' charges, and gives any maximum of the density on a bond between two like atoms of a non-metal or metalloid to those atoms.", "The values leave out spin–orbit coupling.", "The remaining notes are on the crystal's structure and ground state.", "Nearly all the compounds of At and Fr from which the hull is built are copies of like elements' compounds, so a missing competing phase is likelier than usual.", "Spin–orbit coupling, left out unless a result names it, is strong in At. In our r²SCAN tests it raised four astatides' formation energies by 0.2 eV per At atom, lowered KAtF₄'s by as much, and narrowed the astatides' gaps by up to 0.9 eV.", "The gap in r²SCAN+rVV10 is typically 20 to 30% too narrow, by our tests.", "With spin–orbit coupling a gap in r²SCAN+rVV10 is usually too narrow, so it needn't be nearer the real one than the gap without."], "values": {"mean_charges_e": {"Fr": 0.79, "Rb": 0.81, "At": -0.8}, "mean_basin_volumes_Å3": {"Fr": 48.2, "Rb": 31.7, "At": 70.9}}, "structure": {"cell": {"a": 5.381, "c": 13.306}, "sites": [["Fr", "1a", 0, 0, 0], ["Rb", "2d", "1/3", "2/3", 0.3422], ["At", "1b", 0, 0, 0.5], ["At", "2d", "1/3", "2/3", 0.8152]], "relaxed_in": "r²SCAN+rVV10", "starting_structure": "a guess, made by putting other elements into another crystal's structure, with its cell estimated from like compounds, by learned potentials and a fit to DFT's volumes"}, "ground_state": {"method": "r²SCAN+rVV10", "program": "our DFT code", "energy_above_hull_meV_per_atom": 23, "magnetic_order": "none"}, "notes_on_the_results": {"notes": ["The basins leave out 3% of the cell, where the density is under 0.001 electrons per bohr³."]}, "run_times": {"this_property": ["Our DFT code, r²SCAN+rVV10 single point with Bader charges (6 atoms, 144 k-points): 47 s on 4 vCPUs (Intel Xeon)."]}}